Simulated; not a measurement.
{"fragment": "HCl", "formula": "HCl", "covered_by": "F*, about 15.2 a nm²", "face": "MnP-type RhSi(011)", "about": "Part of a network of reactions for the thermal atomic layer deposition of RhSi on itself. The slab was cut from the crystal at rev-vdW-DF2's lattice (a = 5.570, b = 3.107, c = 6.393 Å), and is 7.0 Å thick, with its lowest 50% of atoms held and Si outermost. In rev-vdW-DF2 it had the lowest surface energy of 38 endings of 9 low-index faces that aren't polar, each in its smallest cell, at chemical potentials midway between those of the film's equilibria with its two neighbouring solids. In rev-vdW-DF2's tests of this slab with Cl, CO and an adatom, a finer k-mesh than the energies' moved an energy of adsorption by up to 0.02 eV (1.2%), and more held layers by 0.05 eV (3.8%), where the percentages are of those energies' mean size. The film is taken to be this form of the crystal, though it may grow in another, or be amorphous.", "method": "Plane-wave PAW DFT. rev-vdW-DF2 made the structures and vibrations, from starts that learned potentials proposed, and r²SCAN+rVV10, optB88-vdW and RPBE are single points on those structures. optB88-vdW is close kin to rev-vdW-DF2, so their agreement shows little. RPBE has no dispersion, so it binds large fragments too weakly, to the slab and to each other. A star marks what is adsorbed. Energies are electronic, with no zero-point energy unless they say so. PET-MAD ran with D3 dispersion.", "no_result": "In DFT no start left it on the surface with the layer and the slab whole, and with no bond to a spectator that would count here as another species. That doesn't show that it can't bind.", "run_times": ["a search for a fragment's layers with the learned potential PET-MAD (128 atoms): 7,575 s on 16 vCPUs (AMD EPYC).", "anneals by molecular dynamics, and relaxations with a learned potential, and not DFT (120 atoms): 134 s on one shared H100.", "relaxations with a learned potential, and not DFT, 2 runs (120 to 122 atoms): 1 to 4 s each on one shared H100.", "rev-vdW-DF2 relaxation of a slab, 8 runs (120 to 122 atoms): 156 to 795 s each on 16 vCPUs (AMD EPYC, Intel Xeon).", "rev-vdW-DF2 single point on a slab, with a search for lower electronic states, 2 runs (120 atoms): 62 to 404 s each on 16 vCPUs (AMD EPYC, Intel Xeon).", "a search for a fragment's poses with the learned potential PET-MAD (98 atoms): 160 s on 16 vCPUs (AMD EPYC).", "a search for a fragment's poses among spectators with the learned potential PET-MAD (122 atoms): 2,167 s on 16 vCPUs (AMD EPYC).", "r²SCAN+rVV10 single point on a slab, with a search for lower electronic states (120 atoms): 215 s on 16 vCPUs (AMD EPYC).", "optB88-vdW single point on a slab, with a search for lower electronic states (120 atoms): 60 s on 16 vCPUs (AMD EPYC).", "RPBE single point on a slab, with a search for lower electronic states (120 atoms): 44 s on 16 vCPUs (AMD EPYC)."]}